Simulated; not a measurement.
{"property": "nucleation of a metal on a surface: a small cluster", "metal": "Rh", "atoms": 2, "substrate": "Al(111)", "series": ["Rh clusters on Al(111), by the number of atoms", "Clusters of 2 atoms on Al(111), by the metal", "Clusters of 2 Rh atoms, by the substrate"], "slab": "The slab was cut from the bulk crystal, and its lowest 32 atoms are held. Its cell has 64 atoms.", "method": "Plane-wave PAW DFT, with a dipole correction, a 3×3 k-mesh and 0.15 eV of Gaussian smearing, from which the energies are extrapolated to none. r²SCAN+rVV10 (cutoff 450 eV) chose the structures. RPBE (420 eV) and PBEsol (420 eV) relaxed those again wherever they give a value, with no wider search. Each of these has its own lattice constant. In the DFT code each final energy had a search for lower electronic states with collinear spins, which doesn't try every magnetic order. There is no spin–orbit, zero-point or thermal term, and no vibrations were calculated. The free atom is in each method's lowest state, which needn't be the real atom's.", "search": "The learned potentials PET-MAD-S v1.6.0 and PET-OMat-S v1.0.0 (with D3) relaxed 336 random, grown and altered starts, some of them as deep as the lone adatom, and any that split or came within 4.3 Å of its periodic image was dropped. r²SCAN+rVV10 at 450 eV on a 2×2 k-mesh shifted off Γ began to relax 14 of their low structures, and went on with 5, of which 3 had the full settings. A potential also chose some of the relaxations' steps, but every structure here ends on DFT's own forces (at most 0.06 eV/Å, or 0.08 in the other relaxed methods). The lone adatom was relaxed from a structure that another search had found.", "definitions": "On the learned potentials most of this metal's clusters break bonds of this surface, so flat and heaped ones aren't compared. The energies are of the lowest structure that was met by relaxing clusters onto the surface, and include any reaction, so the binding against free atoms is only a lower bound. A positive binding is a gain.", "known_errors": "This method missed our own marks against measurements. In r²SCAN+rVV10, dimers' binding on metals had a median error of 47% (0.09 eV; always guessing the measured median gives 34%), too strong in 6 of 14, with the right sign in 10 of 11 changes over 0.1 eV. Lone atoms' binding, nearly all on metals, had a median error of 26% (0.53 eV; always guessing the measured median gives 15%), too strong in 21 of 26, with the right sign in 48 of 62 changes over 0.1 eV. Whether the flat cluster of six is the lower gave the observed wetting in 50 of 59 pairs, and wrongly said 'wets' in 9 and 'does not wet' in 0, while guessing that metals alone are wetted gets 50. No nitride, silica or passivated face was among these. A search of twice the effort from another seed, on 5 random pairs of this sort, ended over 0.1 eV lower for 3 of 10 structures and as much higher for 1 (by at most 0.6 eV, or 4% of that one's binding against free atoms).", "doubts": ["Some of these results are doubtful; see the notes after them."], "energies_eV": {"binding per atom, against lone adatoms": {"r²SCAN+rVV10": 0.32, "RPBE": 0.16, "PBEsol": 0.18}, "energy per atom over the bulk metal": {"r²SCAN+rVV10": -1.35, "RPBE": -1.42, "PBEsol": -1.32}, "binding per atom, against free atoms": {"r²SCAN+rVV10": 7.14, "RPBE": 6.4, "PBEsol": 7.99}}, "agreement_on_the_sign": {"binding per atom, against lone adatoms": "all 3 methods agree"}, "structures_in_r²SCAN+rVV10": {"surface_cell_ang": [[11.28, 0.0], [5.64, 9.77]], "lowest": {"shape": "a line", "distances_between_neighbours_ang": [3.09], "each_atom's_nearest_in_the_slab_ang": ["Al 2.45, Al 2.54, Al 2.58, Al 2.61, Al 2.61, Al 2.64", "Al 2.49, Al 2.49, Al 2.53, Al 2.58, Al 2.65, Al 2.68"], "heights_over_the_clean_slab's_highest_atom_but_H_ang": [-0.31, -0.41], "slab_bonds_parted": {"Al–Al": 11}, "largest_move_of_a_slab_atom_but_H_ang": 2.2, "atoms'_Hirshfeld_moments_muB": [0.0, 0.0], "moment_of_the_cell_muB": 0.0, "work_function_eV": 4.25, "binding_within_the_cluster_lifted_off_and_frozen_eV": 1.29, "binding_of_that_frozen_cluster_to_the_slab_eV": 12.98, "distance_to_its_periodic_image_ang": 8.2, "atoms_from_its_middle_ang": ["Rh -0.90 1.25 0.05", "Rh 0.90 -1.25 -0.05"], "nearest_slab_atoms_ang": ["Al -0.10 0.08 2.04", "Al 0.60 0.30 -1.97", "Al 2.08 -2.22 -2.01", "Al 1.92 1.03 0.36", "Al -0.79 2.73 -2.01", "Al -2.18 0.26 -1.96", "Al 3.46 -1.39 0.31", "Al -2.23 3.49 0.31", "Al -3.49 1.01 0.35", "Al 0.53 3.45 0.32", "Al -0.70 -2.24 -1.91", "Al 1.88 -3.70 0.40", "Al 0.03 -2.46 2.19", "Al -1.89 -1.33 0.39"]}}, "lone_adatom": {"binding_against_the_free_atom_eV": {"r²SCAN+rVV10": 6.81, "RPBE": 6.24, "PBEsol": 7.81}, "in_r²SCAN+rVV10": {"each_atom's_nearest_in_the_slab_ang": ["Al 2.41, Al 2.43, Al 2.43, Al 2.45, Al 2.45, Al 2.69"], "heights_over_the_clean_slab's_highest_atom_but_H_ang": [-0.47], "slab_bonds_parted": {"Al–Al": 4}, "largest_move_of_a_slab_atom_but_H_ang": 1.58, "atoms'_Hirshfeld_moments_muB": [0.0], "moment_of_the_cell_muB": 0.0, "work_function_eV": 4.14}}, "free_atom's_unpaired_electrons": {"r²SCAN+rVV10": 3.0, "RPBE": 3.0, "PBEsol": 3.0}, "bulk_metal_cohesive_energy_eV": {"r²SCAN+rVV10": 5.79, "RPBE": 4.99, "PBEsol": 6.68}, "clean_slab_in_r²SCAN+rVV10": {"work_function_eV": 4.14}, "notes_on_the_results": {"doubts": ["On the learned potentials, bonds of the slab parted under 84% of the clusters of four that were let down on it. Such structures are many, so a lower one may well have been missed, for the lone adatom too."]}, "run_times": ["search for a cluster's structures on the learned potential PET-MAD-S v1.6.0, 2 runs (65 to 66 atoms): 324 to 729 s each on 8 vCPUs (AMD EPYC).", "search for a cluster's structures on the learned potential PET-OMat-S v1.0.0, 2 runs (65 to 66 atoms): 192 to 320 s each on 8 vCPUs (AMD EPYC).", "r²SCAN+rVV10 points of a first look at a cluster (first steps chosen on PET-MAD-S v1.6.0, corrected to them), in the DFT code, 5 runs (65 to 66 atoms): 74 to 131 s each on 8 vCPUs (AMD EPYC, Intel Xeon).", "r²SCAN+rVV10 points of a first look at a cluster (first steps chosen on PET-OMat-S v1.0.0, corrected to them), in the DFT code, 4 runs (65 to 66 atoms): 103 to 155 s each on 8 vCPUs (AMD EPYC, Intel Xeon).", "r²SCAN+rVV10 points that relax a cluster, with the search for lower states (first steps chosen on PET-OMat-S v1.0.0, corrected to them), in the DFT code, 2 runs (66 atoms): 217 to 225 s each on 16 vCPUs (AMD EPYC, Intel Xeon).", "search for a cluster's structures at the lone adatom's depth, on the learned potential PET-MAD-S v1.6.0, 2 runs (66 atoms): 109 to 117 s each on 16 vCPUs (Intel Xeon).", "search for a cluster's structures at the lone adatom's depth, on the learned potential PET-OMat-S v1.0.0, 2 runs (66 atoms): 56 to 95 s each on 16 vCPUs (AMD EPYC, Intel Xeon).", "r²SCAN+rVV10 points of a first look at a cluster (first steps chosen on PET-MAD-S v1.6.0, corrected to them), in the DFT code, 4 runs (66 atoms): 18 to 40 s each on one H100.", "r²SCAN+rVV10 points of a first look at a cluster (first steps chosen on PET-OMat-S v1.0.0, corrected to them), in the DFT code, 3 runs (66 atoms): 16 to 19 s each on one H100.", "r²SCAN+rVV10 points that relax a cluster, with the search for lower states (first steps chosen on PET-OMat-S v1.0.0, corrected to them), in the DFT code (66 atoms): 24 s on one H100.", "RPBE points that relax a cluster, with the search for lower states (first steps chosen on PET-OMat-S v1.0.0, corrected to them), in the DFT code (66 atoms): 19 s on one H100.", "PBEsol points that relax a cluster, with the search for lower states (first steps chosen on PET-OMat-S v1.0.0, corrected to them), in the DFT code (66 atoms): 21 s on one H100.", "r²SCAN+rVV10 single points of a cluster lifted off its slab, with the search for lower states, in the DFT code (2 atoms): 21 s on one H100.", "r²SCAN+rVV10 relaxation of a bulk metal in the DFT code, 2 runs (1 atoms): 7 to 9 s each on 8 vCPUs (AMD EPYC).", "r²SCAN+rVV10 relaxation of a clean slab (64 atoms): 83 s on 16 vCPUs (AMD EPYC).", "test of whether clusters break a slab's bonds, on the learned potential PET-MAD-S v1.6.0 (68 atoms): 337 s on 4 vCPUs (AMD EPYC).", "test of whether clusters break a slab's bonds, on the learned potential PET-OMat-S v1.0.0 (68 atoms): 161 s on 4 vCPUs (AMD EPYC).", "r²SCAN+rVV10 points that relax a cluster, with the search for lower states (first steps chosen on PET-MAD-S v1.6.0, corrected to them), in the DFT code (65 atoms): 206 s on 16 vCPUs (AMD EPYC).", "RPBE relaxation of a bulk metal in the DFT code, 2 runs (1 atoms): 6 to 8 s each on 8 vCPUs (AMD EPYC).", "RPBE relaxation of a clean slab, 2 runs (64 atoms): 8 to 51 s each on 16 vCPUs (AMD EPYC).", "RPBE points that relax a cluster, with the search for lower states (first steps chosen on PET-MAD-S v1.6.0, corrected to them), in the DFT code (65 atoms): 77 s on 16 vCPUs (AMD EPYC).", "PBEsol relaxation of a bulk metal in the DFT code, 2 runs (1 atoms): 5 to 8 s each on 8 vCPUs (AMD EPYC).", "PBEsol relaxation of a clean slab, 2 runs (64 atoms): 7 to 42 s each on 16 vCPUs (AMD EPYC).", "PBEsol points that relax a cluster, with the search for lower states (first steps chosen on PET-MAD-S v1.6.0, corrected to them), in the DFT code (65 atoms): 129 s on 16 vCPUs (AMD EPYC).", "r²SCAN+rVV10 points that relax a cluster, with the search for lower states, in the DFT code (65 atoms): 17 s on one H100.", "RPBE points that relax a cluster, with the search for lower states, in the DFT code (65 atoms): 12 s on one H100.", "PBEsol points that relax a cluster, with the search for lower states, in the DFT code (65 atoms): 18 s on one H100.", "r²SCAN+rVV10 single point of a clean slab, with the search for lower states, in the DFT code (64 atoms): 96 s on 16 vCPUs (AMD EPYC).", "r²SCAN+rVV10 states of a free atom in the DFT code (1 atoms): 35 s on 8 vCPUs (AMD EPYC).", "RPBE single point of a clean slab, with the search for lower states, in the DFT code (64 atoms): 65 s on 16 vCPUs (AMD EPYC).", "RPBE states of a free atom in the DFT code (1 atoms): 13 s on 8 vCPUs (AMD EPYC).", "PBEsol single point of a clean slab, with the search for lower states, in the DFT code (64 atoms): 65 s on 16 vCPUs (AMD EPYC).", "PBEsol states of a free atom in the DFT code (1 atoms): 15 s on 8 vCPUs (AMD EPYC)."]}